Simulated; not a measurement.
{"property": "segregation of a dopant, solute or vacancy to a planar fault", "host": "Cu", "host_structure": "fcc", "fault": "top of the slip by 1/6[1 1 -2] on (1 1 1)", "guest": "Be on a site of Cu", "series": ["Guests on sites of Cu at the top of the slip by 1/6[1 1 -2] on (1 1 1) in fcc Cu"], "definition": "A segregation energy is that of the cell with the guest at a site, less that with it at the reference, 11.4 Å from the fault's middle. A negative one means that the fault binds the guest. The crystal has slipped by 0.53 of the vector, where its energy is highest, so a negative one lowers the barrier to slip.", "method": "r²SCAN, with plane waves and PAW, in a fixed periodic cell of 132 sites, in which the faults lie 23 Å apart and the guest 8.8 Å from its images. The learned potential PET-MAD, which knows no charge, relaxed 15 starts, with the guest or its neighbours pushed off each site. r²SCAN relaxed every atom, from each ideal site, keeping each start's symmetry, with each atomic plane's centre held sideways. The plane waves faded out smoothly about a cutoff of 450 eV, with Gaussian smearing of 0.2 eV, and energies are taken to zero width. It was relaxed on 4×4×1 k-points, and its energy is on 7×7×2. The DFT code's search for lower electronic states ran on each final structure, on the coarser mesh, and included magnetic ones. PBEsol and RPBE repeated the main sites as single points on r²SCAN's structures, at 360 and 360 eV. The structures were scaled by 0.997 for PBEsol and 1.027 for RPBE, which brings the pure host to that functional's own volume. There is no spin–orbit coupling, and no vibration or temperature. Neighbours are listed out to 3.08 Å, or to 1.22 times the nearest one's distance if that is more.", "known_errors": "These segregation energies haven't been checked against measurements. Wider or longer cells, or denser k-meshes, moved the energies of ten substitutional solutes in nonmagnetic elemental metals by 0.005 eV (5%) on average, and at most by 0.02. Larger cells weren't tried in compounds. A search with three times the starts and no symmetry changed one of 13 cases drawn at random, none of them an interstitial, by over 0.01 eV. That was Ni in TiN, by 0.06, which can leave its site in several directions. A metal's expansion is an estimate, corrected by the finer mesh's stress and a guessed stiffness, and can differ by 0.05 Å from its relaxed structure's.", "segregation_energy_on_the_site_nearest_the_fault's_middle_eV": {"r2SCAN": -0.018, "PBEsol": -0.02, "RPBE": -0.013}, "agreement": "The methods agree on the sign. They span 0.007, or 41% of their mean size.", "sites": [{"height_ang": -1.06, "segregation_energy_eV": {"r2SCAN": -0.018, "PBEsol": -0.02, "RPBE": -0.013}, "r2SCAN": {"without_the_guest": {"neighbours_ang": "2 Cu at 2.471, 9 Cu at 2.529, 1 Cu at 3.018, 1 Cu at 3.081", "bader_charge_e": 0.0}, "neighbours_ang": "2 Cu at 2.422, 1 Cu at 2.458, 2 Cu at 2.466, 2 Cu at 2.476, 2 Cu at 2.484, 2 Cu at 2.515, 1 Cu at 3.056", "move_off_the_site_ang": 0.04, "segregation_on_the_coarser_mesh_eV": -0.021}}, {"height_ang": -3.13, "segregation_energy_eV": {"r2SCAN": -0.002, "PBEsol": -0.004, "RPBE": -0.002}, "r2SCAN": {"without_the_guest": {"neighbours_ang": "12 Cu at 2.529", "bader_charge_e": 0.0}, "neighbours_ang": "6 Cu at 2.492, 6 Cu at 2.496", "move_off_the_site_ang": 0.0, "bader_charge_e": 1.26, "segregation_on_the_coarser_mesh_eV": -0.011}}, {"height_ang": -5.19, "segregation_energy_eV": {"r2SCAN": 0.001}, "r2SCAN": {"without_the_guest": {"neighbours_ang": "12 Cu at 2.528", "bader_charge_e": 0.0}, "neighbours_ang": "6 Cu at 2.492, 6 Cu at 2.496", "move_off_the_site_ang": 0.0, "segregation_on_the_coarser_mesh_eV": -0.006}}, {"height_ang": -9.32, "segregation_energy_eV": {"r2SCAN": 0.0}, "r2SCAN": {"without_the_guest": {"neighbours_ang": "12 Cu at 2.528", "bader_charge_e": 0.0}, "neighbours_ang": "12 Cu at 2.494", "move_off_the_site_ang": 0.0, "bader_charge_e": 1.26, "segregation_on_the_coarser_mesh_eV": -0.001}}, {"height_ang": -11.39, "role": "the reference", "stands_at_eV": 0.0, "r2SCAN": {"without_the_guest": {"neighbours_ang": "12 Cu at 2.528", "bader_charge_e": 0.0}, "neighbours_ang": "12 Cu at 2.494", "move_off_the_site_ang": 0.0, "bader_charge_e": 1.26}}], "change_in_the_fault's_energy_for_each_percent_of_those_sites_mJ_per_m2": {"about": "It's an estimate for dilute guests spread at random, with no segregation. One part sums the energies on the 6 atomic planes of Cu nearest the fault, and is uncertain by about 0.9, from the reference alone. The other is from the fault's own stress, as each per cent changes the lattice by −0.081%, taken as alike along all axes.", "r2SCAN": -1.7, "its_parts": {"from_the_sites": -1.1, "from_the_lattice": -0.7}}, "relaxation_volume_at_the_reference_from_the_cell's_pressure_r2SCAN_ang3": -2.8, "clean_fault_r2SCAN": {"energy_mJ_per_m2": 187, "expansion_along_the_normal_ang": 0.06, "volume_for_each_site_ang3": 11.46}, "perfect_crystal_r2SCAN": {"space_group": "Fm-3m (225)", "unstrained_cell_to_which_the_indices_refer": {"a_ang": 3.576, "b_ang": 3.576, "c_ang": 3.576, "alpha": 90.0, "beta": 90.0, "gamma": 90.0}, "bulk_modulus_at_fixed_shape_and_sites_GPa": 162}, "structures_r2SCAN": {"about": "The atoms are those nearest the guest, in Å from it, with z along the fault's normal.", "cell_ang": [[7.585, -4.379, 0.0], [0.0, 8.759, 0.0], [-0.594, -0.343, 22.775]], "at_a_height_of_-1.06_ang": ["Be 0.000 0.000 0.000", "Cu -0.574 1.096 2.083", "Cu 0.662 -1.045 2.083", "Cu -1.244 -0.718 -1.995", "Cu 0.004 1.444 -1.999", "Cu 1.253 -0.719 -1.999", "Cu -1.226 -2.151 0.049", "Cu -2.476 0.013 0.049", "Cu 1.239 2.152 0.055", "Cu 2.483 -0.003 0.055", "Cu 1.258 -2.178 0.019", "Cu -1.257 2.178 0.019", "Cu -1.864 -1.076 2.169", "Cu 1.949 1.125 2.176", "Cu 2.536 1.464 -2.013", "Cu 0.002 -2.925 -2.031", "Cu -2.532 1.464 -2.031", "Cu -0.595 -3.262 2.158", "Cu -3.122 1.116 2.158", "Cu 3.205 -1.072 2.161", "Cu 0.674 3.312 2.161", "Cu -0.585 -0.338 4.204", "Cu -1.259 0.731 -4.082", "Cu 0.004 -1.456 -4.082", "Cu 1.268 0.732 -4.079", "Cu -1.850 3.299 2.148", "Cu 1.932 -3.252 2.148", "Cu 3.789 -0.724 -2.015", "Cu 1.268 3.643 -2.015", "Cu -1.264 3.651 -2.026"], "at_the_reference": ["Be 0.000 0.000 0.000", "Cu -1.247 -0.720 -2.035", "Cu -1.247 0.720 2.035", "Cu 0.000 1.440 -2.035", "Cu 0.000 -1.440 2.035", "Cu 1.247 -0.720 -2.035", "Cu 1.247 0.720 2.035", "Cu 1.248 2.162 0.000", "Cu 2.496 0.000 0.000", "Cu -1.248 -2.162 0.000", "Cu 1.248 -2.162 0.000", "Cu -2.496 0.000 0.000", "Cu -1.248 2.162 0.000", "Cu -2.531 -1.462 2.064", "Cu 2.531 1.462 -2.064", "Cu 2.532 -1.462 2.064", "Cu 0.000 -2.923 -2.064", "Cu 0.000 2.923 2.064", "Cu -2.532 1.462 -2.064", "Cu -1.262 -0.729 4.121", "Cu 0.000 1.458 4.121", "Cu -1.263 0.729 -4.121", "Cu 1.263 -0.729 4.121", "Cu 0.000 -1.458 -4.121", "Cu 1.262 0.729 -4.121", "Cu 3.788 -0.728 -2.059", "Cu -1.264 -3.644 2.059", "Cu 1.264 3.644 -2.059", "Cu -3.788 0.728 2.059", "Cu -2.524 2.917 2.059"]}, "run_times": ["r²SCAN relaxation of the perfect crystal, in the DFT code (1 atoms): 12 s on 8 vCPUs (AMD EPYC).", "r²SCAN single points of the perfect crystal, in the DFT code (11 atoms): 170 s on 8 vCPUs (AMD EPYC).", "r²SCAN relaxations and single points along a slip, in the DFT code, 2 runs (11 atoms): 108 to 1,056 s each on 16 vCPUs (AMD EPYC).", "a search of a guest's sites and forms on the learned potential PET-MAD (132 atoms): 50 s on 16 vCPUs (AMD EPYC).", "r²SCAN runs of the wide cell without a guest, in the DFT code, 2 runs (132 atoms): 121 to 477 s each on 16 vCPUs (AMD EPYC).", "r²SCAN relaxation and single point of a guest at one site, in the DFT code, 5 runs (132 atoms): 1,004 to 1,491 s each on 16 vCPUs (AMD EPYC).", "PBEsol search for the perfect crystal's volume, in the DFT code (1 atoms): 4 s on 8 vCPUs (AMD EPYC).", "PBEsol single points on r²SCAN's structures, in the DFT code, 3 runs (132 atoms): 298 to 425 s each on 16 vCPUs (AMD EPYC).", "RPBE search for the perfect crystal's volume, in the DFT code (1 atoms): 6 s on 8 vCPUs (AMD EPYC).", "RPBE single points on r²SCAN's structures, in the DFT code, 3 runs (132 atoms): 278 to 517 s each on 16 vCPUs (AMD EPYC)."]}